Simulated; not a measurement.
{"formula": "Hf5Rh6Pd", "space_group": "Immm", "property": "orbital make-up of the electronic states", "method": {"name": "r²SCAN, with Löwdin's projections of the states", "program": "our DFT code", "known_error": "In our tests on 61 crystals, our DFT code and VASP agreed within 0.05 eV on a centre and 1 point on a share nine times in ten, but another choice of orbitals often changes a share by 10 to 60% of itself, and typically moves a centre by 0.1 eV, or by 0.3 for an early metal's d and 0.7 for a metal's p."}, "notes": ["Our DFT code projects the states on free atoms' orbitals, made orthogonal by Löwdin's method, and our own script averages over energy, so counts and shares are approximate.", "A shell's centre is the mean energy of the middle 80% of its filled states, over all its element's atoms, and its marks are the means around their 10% and 90% points. Its count includes its share of the bonds, so a formally empty shell has one too.", "Energies are from the Fermi level, and states are counted down to −12 eV, or −17 for Hf 5d. A shell may have gaps between its marks, so its centre is a mean and needn't be a level. Weight in a distant band can pull a mark far out, and the centre too.", "Densities of states are of both spins, and are converged to about 5%, except beside narrow peaks and in dips. Those at the Fermi level are averaged over about 0.1 eV, so beside a steep edge they take in its tail.", "The rest of the states lies in shells that aren't named, such as most elements' outer s, or in no orbital, as between the atoms. Most metals' empty p shells aren't projected on, so their neighbours' counts and shares take in part of that weight.", "These states are calculated without spin–orbit coupling, which would split Hf 5d."], "values": {"filled_shells": {"Hf 5d": {"electrons_per_atom": 2.8, "centre_eV": -3.38, "lower_mark_eV": -5.2, "upper_mark_eV": -0.9}, "Rh 4d": {"electrons_per_atom": 8.3, "centre_eV": -3.27, "lower_mark_eV": -4.9, "upper_mark_eV": -1.6}, "Pd 4d": {"electrons_per_atom": 9.2, "centre_eV": -3.35, "lower_mark_eV": -4.9, "upper_mark_eV": -1.5}}, "states_at_the_fermi_level_per_eV_per_atom": 0.45, "mean_states_per_eV_per_atom_in_ranges_from_the_fermi_level": {"−1.5 to 0 eV": 0.49, "−0.3 to 0 eV": 0.42, "0 to 0.3 eV": 0.49, "0 to 1.5 eV": 0.78}, "shares_at_the_fermi_level_percent": {"Hf 5d": 42, "Rh 4d": 35, "Pd 4d": 4, "the rest": 19}, "states_at_the_fermi_level_per_eV_per_atom_of_its_element": {"Hf 5d": 0.45, "Rh 4d": 0.31, "Pd 4d": 0.23}}, "structure": {"cell": {"a": 4.407, "b": 6.93, "c": 13.071}, "sites": [["Hf", "2a", 0, 0, 0], ["Hf", "4i", 0, 0, 0.3592], ["Hf", "4j", 0.5, 0, 0.1784], ["Rh", "4h", 0, 0.2825, 0.5], ["Rh", "8l", 0, 0.2318, 0.1705], ["Pd", "2d", 0.5, 0, 0.5]], "relaxed_in": "r²SCAN", "starting_structure": "a guess, made by putting other elements into another crystal's structure, and relaxing or resizing it with learned potentials"}, "ground_state": {"method": "r²SCAN", "program": "our DFT code", "energy_above_hull_meV_per_atom": 13, "magnetic_order": "none"}, "notes_on_the_results": {"notes": ["Within 1.5 eV of the Fermi level the density of states, per eV and atom and averaged over about 0.1 eV, is highest (1.17) at the upper end of that range. Within 1.5 eV of the Fermi level it is lowest (0.29) at −0.65 eV."]}, "run_times": {"this_property": ["Our DFT code, r²SCAN single point with density of states (12 atoms, 9×9×9 k-mesh, 16×16×16 k-mesh for the density of states): 2.6 min on 16 vCPUs (Intel Xeon)."]}}